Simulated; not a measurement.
{"property": "formation energy and charge levels of a defect in a 2D semiconductor or insulator", "host": "monolayer WS₂ (2H)", "formula": "WS2", "defect": "an interstitial of Li inside the layer", "symbol": "Li_i", "series": ["Interstitials in monolayer WS₂, with what is put in changing", "Monolayers with Li as an interstitial, with the host changing"], "method": "Plane-wave PAW DFT, on a free-standing monolayer that repeats only in its plane, with no symmetry and no vibrations. r²SCAN+rVV10 made 11 rough relaxations in a cell of 48 sites at one k-point, from different sites, and from the lowest neutral shapes among 120 relaxations in the learned potential PET-MAD and in another.", "no_result": "No interstitial was found, since from every start the neutral atom came out of the layer or displaced another. In the lowest of their ends: One Li lies 1.49 Å beyond the sheet's outer plane of atoms, in line with a site of W along the normal, with 3 S at 2.38 Å and 1 W at 3.06 Å.", "run_times": ["r²SCAN+rVV10 single point (48 atoms): 13 s on 4 vCPUs (AMD EPYC).", "r²SCAN+rVV10 rough relaxations of the search, up to eight in turn, in the DFT code, 2 runs (49 atoms): 849 to 1,143 s each on 4 vCPUs (AMD EPYC, Intel Xeon).", "relaxations with a learned potential, and not DFT (49 atoms): 16 s on one shared H100.", "relaxations with the learned potential PET-MAD, and not DFT (49 atoms): 176 s on 16 vCPUs (AMD EPYC)."]}